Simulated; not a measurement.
{"material": "I4₁/amd Mg₂NF(001) on P4mm BaTiO₃(100)", "family": "junctions of semiconductors and insulators", "design": {"substrate": "BaTiO3", "film": "Mg2NF", "fit": 1}, "method": "One abrupt interface between two stoichiometric slabs in vacuum, at 0 K, with the film strained to the substrate. Indices are on the axes of each space group's standard setting. Each crystal was relaxed beforehand in r²SCAN+rVV10 in VASP. The learned potential PET-MAD ranked its faces and endings, and with D3 chose the arrangement, and but for magnetic metals and some other magnets set the film's thinning and inner displacements and each slab's far face, which DFT holds as they are. r²SCAN+rVV10 in our DFT code (PAW, 480 eV, dipole correction) relaxed up to 6 Å on each side of the interface, and the same atoms of each slab alone, for up to three pairs of endings. The values are those of the pair with the highest work of separation less the cost of its two cuts, which is the potential's less what the bare slabs gain in DFT. Band edges are those of the unstrained bulk crystals in HSE06, plus any spin–orbit shift from r²SCAN in VASP, lined up by the atoms' potentials in each slab's middle, and followed to the interface along any field there.", "check_against_measurements": {"summary": "The valence offsets were compared with published measurements on 103 pairs, whatever face was measured, and the conduction offsets on 40, many of them derived from measured gaps. They were 0.91 and 0.93 eV off (root mean square). Half of the valence offsets were within 0.38 eV, but 19 missed by over 1 eV, and the worst by 3.9 eV. Sorted afterwards, those with a face that is said to be made neutral by a partly filled plane, or with a warning of a field, did no better than predicting no change, and those with a gap of over 6 eV were about 1.2 eV off. The work and the dipole are unchecked. About a fifth of the library was added after this comparison: most of its magnets, ordered alloys and semimetals, every crystal of over 24 atoms, and those with Pr, Nd or a noble gas.", "properties": {"valence offset": {"bar": "missed, with a mean error in a change of 0.92 eV, against a bar of 0.35 and 1.76 for predicting no change", "least_change_taken_as_resolved": "0.95 eV"}, "conduction offset": {"bar": "missed, with a mean error in a change of 0.70 eV, against a bar of 0.35 and 1.42 for predicting no change", "least_change_taken_as_resolved": "0.95 eV"}}}, "known_limit": "Our DFT code often warns that a k-mesh, which is shifted off Γ, lacks the crystal's symmetry. For 107 bulk crystals with that warning, the HSE06 gaps were within 0.1 eV of VASP's. Its effect on the slabs is untested.", "warnings": ["Nothing tests how far the two crystals would react in time, or whether this interface could be grown. Other faces, endings or oxygen contents can give very different values."], "substrate": {"formula": "BaTiO3", "space_group": "P4mm", "lattice_lengths_A": [3.976, 3.976, 4.038], "face": "(100)", "cells_in_the_ending": 1, "outer_planes_before_relaxing": "TiO₂, BaO at 2.0 Å", "on_the_relaxed_bare_face": "each element's outermost atom lies at a depth of 0.0 Å for O, 0.1 Å for Ti and 1.9 Å for Ba", "hse06_gap_eV": 3.28, "r2scan_rvv10_gap_without_spin_orbit_coupling_eV": 2.21, "spin_orbit_coupling_included": true, "bare_ionisation_energy_eV": 7.44, "bare_electron_affinity_eV": 4.15}, "film": {"formula": "Mg2NF", "space_group": "I4_1/amd", "lattice_lengths_A": [4.156, 4.156, 9.986], "face": "(001)", "cells_in_the_ending": 1, "outer_planes_before_relaxing": "Mg, NF at 0.4 Å, Mg at 0.7 Å, Mg at 2.5 Å", "on_the_relaxed_bare_face": "each element's outermost atom lies at a depth of 0.0 Å for F, 0.1 Å for Mg and 0.6 Å for N", "note": "The lattice lengths are the unstrained crystal's, and the bare levels the strained film's.", "hse06_gap_eV": 3.67, "r2scan_rvv10_gap_without_spin_orbit_coupling_eV": 2.93, "spin_orbit_coupling_included": false, "bare_ionisation_energy_eV": 4.31, "bare_electron_affinity_eV": 0.64}, "fit": "1 cell of Mg₂NF(001) on 1 of BaTiO₃(100), with [010] along [010], in 16.1 Å² and 57 atoms; the film is strained by −2.8% and −4.3% in the plane and +3.3% along its normal", "values": {"valence_offset_eV": 0.86, "conduction_offset_eV": 1.24, "work_of_separation_J_per_m2": 2.72, "shortest_distance_across_A": 1.98, "interface_dipole_eV": -2.27, "alignment": "staggered (type II), with the lower conduction edge in BaTiO₃ and the higher valence edge in Mg₂NF"}, "standard_errors": {}, "definitions": {"valence_offset_eV": "The film's valence edge less the substrate's.", "conduction_offset_eV": "The film's conduction edge less the substrate's.", "work_of_separation_J_per_m2": "The energy to part the interface into two relaxed slabs, with the film still strained.", "shortest_distance_across_A": "The shortest distance between an atom of the substrate and one of the film.", "interface_dipole_eV": "How far joining raises the film's levels against the substrate's, from where a common vacuum level puts them."}, "search": ["the learned potential PET-MAD, with D3's dispersion, relaxed 32 placings of 2 pairs of endings, and has a work of separation of 2.82 J/m² for this one", "BaTiO₃ ends, before relaxing and in one cell of its face, in TiO₂, BaO at 2.0 Å", "Mg₂NF ends, before relaxing and in one cell of its face, in Mg, NF at 0.4 Å, Mg at 0.7 Å, Mg at 2.5 Å"], "other_endings": ["in the same DFT with BaTiO₃ ending in BaO, TiO₂ at 2.0 Å, which ranks 1.18 J/m² behind: valence offset +1.16 eV, conduction offset +1.55 eV, dipole +1.65 eV and work of separation 1.52 J/m², with a bare ionisation energy of 3.83 eV for BaTiO₃ and Mg–O nearest across (its joined cell's furthest atom, of F, moved 0.57 Å)"], "bonding": "shortest distance across 1.98 Å (Mg–O, the film's atom first); contacts within 1.17 times their covalent radii and 0.7 Å of both atoms' shortest: Mg–O 12.5 per nm² at 1.98–2.16 Å, N–Ti 6.2 per nm² at 2.07 Å", "structure": {"cell_A": [[3.976, 0.0, 0.0], [0.0, 4.038, 0.0], [0.0, 0.0, 51.84]], "symbols": "Ba O Ti O O Ba O Ti O O Ba O Ti O O Ba O Ti O O Ba O Ti O O Mg N F Mg Mg N F Mg Mg N F Mg Mg N F Mg Mg N F Mg Mg N F Mg Mg N F Mg Mg N F Mg", "substrate_atoms": 25, "positions_from_the_learned_potential_A": [[0.01, 0.02, 6.76], [1.98, 1.97, 6.72], [2.0, 2.07, 8.61], [1.99, 3.97, 8.62], [3.97, 1.98, 8.63], [0.0, 0.01, 10.67], [1.99, 1.97, 10.66], [1.99, 2.09, 12.63], [1.99, 3.95, 12.63], [0.0, 1.97, 12.63], [0.0, 0.01, 14.62], [1.99, 1.97, 14.62], [1.99, 2.09, 16.61], [1.99, 3.95, 16.61], [0.0, 1.97, 16.61], [0.0, 0.01, 18.59], [1.99, 1.97, 18.59], [1.93, 2.1, 20.57], [2.0, 3.94, 20.59], [0.04, 1.97, 20.59], [3.96, 0.01, 22.59], [2.0, 1.97, 22.57], [1.98, 2.1, 24.53], [1.99, 3.95, 24.61], [0.01, 1.97, 24.53], [1.99, 1.96, 45.0], [3.98, 1.96, 44.47], [1.98, 3.98, 45.12], [0.0, 3.98, 44.22], [0.0, 1.96, 42.37], [0.0, 3.98, 41.98], [1.99, 1.96, 41.79], [1.99, 3.98, 41.52], [0.0, 3.98, 39.79], [1.99, 3.98, 39.36], [0.0, 1.96, 39.41], [1.99, 1.96, 38.96], [1.99, 3.98, 37.21], [1.99, 1.96, 36.81], [0.0, 3.98, 36.75], [0.0, 1.96, 36.38], [1.99, 1.96, 34.63], [0.0, 1.96, 34.2], [1.99, 3.98, 34.25], [0.0, 3.98, 33.8], [0.0, 1.96, 32.05], [0.0, 3.98, 31.65], [1.99, 1.96, 31.59], [1.99, 3.98, 31.22], [0.0, 3.98, 29.44], [1.99, 3.98, 29.11], [0.0, 1.96, 28.91], [1.99, 1.96, 28.73], [1.99, 3.98, 26.79], [1.99, 1.96, 26.61], [0.0, 3.98, 26.87], [0.0, 1.95, 26.49]], "relaxed_positions_A": [[0.01, 0.02, 6.76], [1.98, 1.97, 6.72], [2.0, 2.07, 8.61], [1.99, 3.97, 8.62], [3.97, 1.98, 8.63], [0.0, 0.01, 10.67], [1.99, 1.97, 10.66], [1.99, 2.09, 12.63], [1.99, 3.95, 12.63], [0.0, 1.97, 12.63], [0.0, 0.01, 14.62], [1.99, 1.97, 14.62], [1.99, 2.09, 16.61], [1.99, 3.95, 16.61], [0.0, 1.97, 16.61], [0.0, 0.01, 18.59], [1.99, 1.97, 18.59], [1.94, 2.1, 20.58], [2.0, 3.95, 20.58], [0.03, 1.98, 20.58], [3.97, 0.02, 22.6], [2.0, 1.97, 22.56], [1.98, 2.1, 24.53], [1.99, 3.95, 24.6], [0.01, 1.97, 24.53], [1.99, 1.96, 45.08], [3.97, 1.96, 44.55], [1.98, 3.98, 45.2], [0.0, 3.98, 44.3], [0.0, 1.96, 42.45], [0.0, 3.98, 42.06], [1.99, 1.96, 41.86], [1.99, 3.98, 41.59], [0.0, 3.98, 39.87], [1.99, 3.98, 39.44], [0.0, 1.96, 39.49], [1.99, 1.96, 39.04], [1.99, 3.98, 37.29], [1.99, 1.96, 36.88], [0.0, 3.98, 36.83], [0.0, 1.96, 36.46], [1.99, 1.96, 34.71], [0.0, 1.96, 34.28], [1.99, 3.98, 34.33], [0.0, 3.98, 33.88], [0.0, 1.96, 32.13], [0.0, 3.98, 31.72], [1.99, 1.96, 31.67], [1.99, 3.98, 31.29], [0.0, 3.98, 29.49], [1.99, 3.98, 29.16], [0.0, 1.96, 28.85], [1.99, 1.96, 28.74], [1.99, 3.99, 26.76], [1.99, 1.96, 26.6], [0.0, 3.98, 26.88], [0.0, 1.95, 26.51]], "largest_force_eV_per_A": 0.008}, "notes_on_the_results": {"warnings": ["In the slab of Mg₂NF, the elements' potentials have shifted from the bulk's by amounts that differ by 0.29 eV, and their mean places its edges."]}, "run_times": ["structure search with the learned potential PET-MAD and D3 (57 atoms): 117 s on 16 vCPUs (Intel Xeon).", "r²SCAN+rVV10 potentials and edges of a bulk crystal in our DFT code, 2 runs (5 to 8 atoms): 4 to 7 s each on 16 vCPUs (AMD EPYC, Intel Xeon).", "HSE06 band edges of a bulk crystal in our DFT code, 2 runs (5 to 8 atoms): 4 to 14 s each on 16 vCPUs (AMD EPYC, Intel Xeon).", "r²SCAN+rVV10 relaxation of a slab in our DFT code, 5 runs (25 to 57 atoms): 19 to 87 s each on 16 vCPUs (AMD EPYC).", "r²SCAN+rVV10 single point of a slab in our DFT code, 5 runs (25 to 57 atoms): 10 to 51 s each on 16 vCPUs (AMD EPYC)."]}